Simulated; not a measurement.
{"material": "Pnma Sb₂Se₃(100) on R-3m LaCuO₂(01-12)", "family": "junctions of semiconductors and insulators", "design": {"substrate": "LaCuO2", "film": "Sb2Se3", "fit": 1}, "method": "One abrupt interface between two stoichiometric slabs in vacuum, at 0 K, with the film strained to the substrate. Indices are on the axes of each space group's standard setting. Each crystal was relaxed beforehand in r²SCAN+rVV10 in VASP. The learned potential PET-MAD ranked its faces and endings, and with D3 chose the arrangement, and but for magnetic metals and some other magnets set the film's thinning and inner displacements and each slab's far face, which DFT holds as they are. r²SCAN+rVV10 in our DFT code (PAW, 480 eV, dipole correction) relaxed up to 6 Å on each side of the interface, and the same atoms of each slab alone, for up to three pairs of endings. The values are those of the pair with the highest work of separation less the cost of its two cuts, which is the potential's less what the bare slabs gain in DFT. Band edges are those of the unstrained bulk crystals in HSE06, plus any spin–orbit shift from r²SCAN in VASP, lined up by the atoms' potentials in each slab's middle, and followed to the interface along any field there.", "check_against_measurements": {"summary": "The valence offsets were compared with published measurements on 103 pairs, whatever face was measured, and the conduction offsets on 40, many of them derived from measured gaps. They were 0.91 and 0.93 eV off (root mean square). Half of the valence offsets were within 0.38 eV, but 19 missed by over 1 eV, and the worst by 3.9 eV. Sorted afterwards, those with a face that is said to be made neutral by a partly filled plane, or with a warning of a field, did no better than predicting no change, and those with a gap of over 6 eV were about 1.2 eV off. The work and the dipole are unchecked. About a fifth of the library was added after this comparison: most of its magnets, ordered alloys and semimetals, every crystal of over 24 atoms, and those with Pr, Nd or a noble gas.", "properties": {"valence offset": {"bar": "missed, with a mean error in a change of 0.92 eV, against a bar of 0.35 and 1.76 for predicting no change", "least_change_taken_as_resolved": "0.95 eV"}, "conduction offset": {"bar": "missed, with a mean error in a change of 0.70 eV, against a bar of 0.35 and 1.42 for predicting no change", "least_change_taken_as_resolved": "0.95 eV"}}}, "known_limit": "Our DFT code often warns that a k-mesh, which is shifted off Γ, lacks the crystal's symmetry. For 107 bulk crystals with that warning, the HSE06 gaps were within 0.1 eV of VASP's. Its effect on the slabs is untested.", "warnings": ["Nothing tests how far the two crystals would react in time, or whether this interface could be grown. Other faces, endings or oxygen contents can give very different values."], "substrate": {"formula": "LaCuO2", "space_group": "R-3m", "lattice_lengths_A": [3.832, 3.832, 16.906], "face": "(01-12)", "cells_in_the_ending": 1, "outer_planes_before_relaxing": "O, LaCu at 0.7 Å, O at 1.3 Å", "on_the_relaxed_bare_face": "each element's outermost atom lies at a depth of 0.0 Å for O, 0.5 Å for La and 0.6 Å for Cu", "hse06_gap_eV": 3.82, "r2scan_rvv10_gap_without_spin_orbit_coupling_eV": 2.72, "spin_orbit_coupling_included": true, "bare_ionisation_energy_eV": 5.32, "bare_electron_affinity_eV": 1.5}, "film": {"formula": "Sb2Se3", "space_group": "Pnma", "lattice_lengths_A": [11.993, 3.991, 11.636], "face": "(100)", "cells_in_the_ending": 1, "outer_planes_before_relaxing": "Se, SbSe at 0.9 Å, SbSe at 2.0 Å, SbSe at 3.0 Å", "on_the_relaxed_bare_face": "each element's outermost atom lies at a depth of 0.0 Å for Se and 0.8 Å for Sb", "note": "The lattice lengths are the unstrained crystal's, and the bare levels the strained film's.", "hse06_gap_eV": 1.34, "r2scan_rvv10_gap_without_spin_orbit_coupling_eV": 1.12, "spin_orbit_coupling_included": true, "bare_ionisation_energy_eV": 5.43, "bare_electron_affinity_eV": 4.09}, "fit": "1 cell of Sb₂Se₃(100) on 2 of LaCuO₂(01-12), with [010] along [2-1-10], in 46.4 Å² and 88 atoms; the film is strained by +4.1% and −4.0% in the plane and +0.2% along its normal", "values": {"valence_offset_eV": 0.17, "conduction_offset_eV": -2.31, "work_of_separation_J_per_m2": 0.48, "shortest_distance_across_A": 2.88, "interface_dipole_eV": 0.28, "alignment": "straddling (type I), with the lower conduction edge in Sb₂Se₃ and the higher valence edge in Sb₂Se₃"}, "standard_errors": {}, "definitions": {"valence_offset_eV": "The film's valence edge less the substrate's.", "conduction_offset_eV": "The film's conduction edge less the substrate's.", "work_of_separation_J_per_m2": "The energy to part the interface into two relaxed slabs, with the film still strained.", "shortest_distance_across_A": "The shortest distance between an atom of the substrate and one of the film.", "interface_dipole_eV": "How far joining raises the film's levels against the substrate's, from where a common vacuum level puts them."}, "search": ["the learned potential PET-MAD, with D3's dispersion, relaxed 32 placings, and has a work of separation of 0.55 J/m² for this one", "LaCuO₂ ends, before relaxing and in one cell of its face, in O, LaCu at 0.7 Å, O at 1.3 Å", "Sb₂Se₃ ends, before relaxing and in one cell of its face, in Se, SbSe at 0.9 Å, SbSe at 2.0 Å, SbSe at 3.0 Å"], "other_endings": [], "bonding": "shortest distance across 2.88 Å (Se–Cu, the film's atom first); contacts within 1.17 times their covalent radii and 0.7 Å of both atoms' shortest: Se–Cu 2.2 per nm² at 2.88 Å, Se–La 6.5 per nm² at 3.47–3.48 Å, Sb–La 2.2 per nm² at 3.91 Å", "structure": {"cell_A": [[3.832, 0.0, 0.0], [0.0, 12.108, 0.0], [0.0, 0.0, 56.0]], "symbols": "O La Cu O O La Cu O O La Cu O O La Cu O O La Cu O O La Cu O O La Cu O O La Cu O O La Cu O O La Cu O O La Cu O O La Cu O Se Sb Se Se Sb Sb Se Se Sb Se Se Sb Se Se Sb Sb Se Se Sb Se Se Sb Se Se Sb Sb Se Se Sb Se Se Sb Se Se Sb Sb Se Se Sb Se", "substrate_atoms": 48, "positions_from_the_learned_potential_A": [[0.0, 4.65, 7.4], [1.92, 5.85, 7.88], [0.01, 2.96, 7.97], [0.01, 1.24, 8.48], [1.92, 5.86, 10.23], [0.0, 1.18, 10.87], [1.92, 4.19, 10.9], [1.92, 2.51, 11.54], [0.0, 1.06, 13.31], [1.92, 2.42, 13.97], [0.0, 5.44, 13.97], [3.83, 3.77, 14.62], [1.92, 2.28, 16.4], [0.0, 3.63, 17.05], [1.92, 0.6, 17.05], [1.92, 4.98, 17.71], [0.0, 3.49, 19.45], [1.91, 4.9, 20.13], [0.0, 1.85, 20.19], [3.83, 0.18, 20.88], [1.92, 4.61, 22.42], [3.83, 0.04, 23.23], [1.92, 2.92, 23.03], [1.91, 1.27, 23.75], [0.0, 10.7, 7.4], [1.92, 11.9, 7.88], [0.01, 9.02, 7.97], [0.01, 7.3, 8.48], [1.92, 11.91, 10.23], [0.0, 7.24, 10.87], [1.92, 10.24, 10.9], [1.92, 8.56, 11.54], [0.0, 7.12, 13.31], [1.92, 8.47, 13.97], [0.0, 11.5, 13.97], [3.83, 9.82, 14.62], [1.92, 8.33, 16.4], [0.0, 9.68, 17.05], [1.92, 6.66, 17.05], [1.92, 11.03, 17.71], [0.0, 9.59, 19.48], [1.91, 10.93, 20.16], [0.0, 7.92, 20.17], [3.83, 6.23, 20.8], [1.92, 10.77, 22.55], [3.82, 6.04, 23.23], [1.91, 9.02, 22.93], [1.91, 7.3, 23.39], [3.83, 10.34, 48.6], [1.91, 8.55, 47.74], [1.91, 1.39, 47.85], [3.83, 6.45, 46.65], [3.82, 0.09, 46.61], [1.91, 4.12, 45.59], [1.92, 9.5, 45.36], [3.82, 2.59, 44.52], [3.82, 7.55, 44.32], [1.91, 5.67, 43.46], [3.82, 11.72, 42.53], [1.91, 1.48, 41.72], [1.91, 8.65, 41.56], [3.83, 3.48, 40.67], [3.82, 10.09, 40.42], [1.91, 5.89, 39.57], [1.91, 0.42, 39.35], [3.83, 7.33, 38.43], [3.83, 2.42, 38.29], [1.91, 4.27, 37.45], [3.83, 10.33, 36.51], [1.92, 8.47, 35.71], [1.91, 1.28, 35.55], [3.83, 6.47, 34.64], [3.83, 11.96, 34.4], [1.91, 4.05, 33.57], [1.91, 9.52, 33.33], [3.83, 2.6, 32.43], [3.83, 7.52, 32.26], [1.91, 5.67, 31.45], [3.83, 11.8, 30.5], [1.91, 1.6, 29.7], [1.91, 8.75, 29.53], [3.83, 3.48, 28.66], [3.82, 10.22, 28.42], [1.91, 6.21, 27.63], [1.91, 0.54, 27.26], [3.82, 7.49, 26.34], [3.82, 2.48, 26.27], [1.91, 4.43, 25.63]], "relaxed_positions_A": [[0.0, 4.65, 7.4], [1.92, 5.85, 7.88], [0.01, 2.96, 7.97], [0.01, 1.24, 8.48], [1.92, 5.86, 10.23], [0.0, 1.18, 10.87], [1.92, 4.19, 10.9], [1.92, 2.51, 11.54], [0.0, 1.06, 13.31], [1.92, 2.42, 13.97], [0.0, 5.44, 13.97], [3.83, 3.77, 14.62], [1.92, 2.28, 16.4], [0.0, 3.63, 17.05], [1.92, 0.6, 17.05], [1.92, 4.98, 17.71], [-0.0, 3.48, 19.48], [1.92, 4.88, 20.14], [-0.0, 1.85, 20.2], [3.83, 0.18, 20.89], [1.91, 4.58, 22.46], [3.83, 0.05, 23.22], [1.92, 2.92, 23.17], [1.92, 1.28, 23.89], [0.0, 10.7, 7.4], [1.92, 11.9, 7.88], [0.01, 9.02, 7.97], [0.01, 7.3, 8.48], [1.92, 11.91, 10.23], [0.0, 7.24, 10.87], [1.92, 10.24, 10.9], [1.92, 8.56, 11.54], [0.0, 7.12, 13.31], [1.92, 8.47, 13.97], [0.0, 11.5, 13.97], [3.83, 9.82, 14.62], [1.92, 8.33, 16.4], [0.0, 9.68, 17.05], [1.92, 6.66, 17.05], [1.92, 11.03, 17.71], [-0.0, 9.58, 19.51], [1.92, 10.91, 20.16], [-0.0, 7.91, 20.19], [3.83, 6.23, 20.83], [1.92, 10.78, 22.6], [3.83, 6.05, 23.22], [1.92, 9.04, 23.02], [1.91, 7.32, 23.46], [3.83, 10.38, 48.67], [1.91, 8.59, 47.8], [1.91, 1.43, 47.91], [3.83, 6.49, 46.72], [3.82, 0.13, 46.67], [1.9, 4.16, 45.65], [1.91, 9.54, 45.42], [3.82, 2.63, 44.58], [3.82, 7.59, 44.38], [1.91, 5.71, 43.53], [3.82, 11.76, 42.59], [1.91, 1.52, 41.78], [1.9, 8.7, 41.62], [3.83, 3.52, 40.73], [3.82, 10.13, 40.48], [1.91, 5.93, 39.63], [1.91, 0.46, 39.41], [3.83, 7.38, 38.49], [3.83, 2.46, 38.35], [1.91, 4.32, 37.52], [3.83, 10.37, 36.57], [1.91, 8.51, 35.77], [1.91, 1.32, 35.61], [3.83, 6.51, 34.7], [3.83, 12.0, 34.46], [1.91, 4.1, 33.63], [1.91, 9.56, 33.39], [3.83, 2.65, 32.49], [3.82, 7.57, 32.33], [1.91, 5.71, 31.51], [3.83, 11.82, 30.58], [1.91, 1.63, 29.75], [1.91, 8.75, 29.63], [3.83, 3.5, 28.69], [3.83, 10.21, 28.53], [1.91, 6.19, 27.65], [1.91, 0.56, 27.35], [3.83, 7.49, 26.38], [3.82, 2.49, 26.28], [1.91, 4.43, 25.63]], "largest_force_eV_per_A": 0.07}, "run_times": ["structure search with the learned potential PET-MAD and D3 (88 atoms): 143 s on 16 vCPUs (AMD EPYC).", "r²SCAN+rVV10 potentials and edges of a bulk crystal in our DFT code, 2 runs (4 to 20 atoms): 9 to 27 s each on 16 vCPUs (AMD EPYC, Intel Xeon).", "HSE06 band edges of a bulk crystal in our DFT code, 2 runs (4 to 20 atoms): 7 to 43 s each on 16 vCPUs (AMD EPYC).", "r²SCAN+rVV10 relaxation of a slab in our DFT code, 3 runs (40 to 88 atoms): 67 to 381 s each on 16 vCPUs (AMD EPYC).", "r²SCAN+rVV10 single point of a slab in our DFT code, 3 runs (40 to 88 atoms): 34 to 126 s each on 16 vCPUs (AMD EPYC)."]}